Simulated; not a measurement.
{"material": "F-43m GaSb(110) on F-43m InAs(110)", "family": "junctions of semiconductors and insulators", "design": {"substrate": "InAs", "film": "GaSb", "fit": 1}, "method": "One abrupt interface between two stoichiometric slabs in vacuum, at 0 K, with the film strained to the substrate. Indices are on the axes of each space group's standard setting. Each crystal was relaxed beforehand in r²SCAN+rVV10 in VASP. The learned potential PET-MAD ranked its faces and endings, and with D3 chose the arrangement, and but for magnetic metals and some other magnets set the film's thinning and inner displacements and each slab's far face, which DFT holds as they are. r²SCAN+rVV10 in our DFT code (PAW, 480 eV, dipole correction) relaxed up to 6 Å on each side of the interface, and the same atoms of each slab alone, for up to three pairs of endings. The values are those of the pair with the highest work of separation less the cost of its two cuts, which is the potential's less what the bare slabs gain in DFT. Band edges are those of the unstrained bulk crystals in HSE06, plus any spin–orbit shift from r²SCAN in VASP, lined up by the atoms' potentials in each slab's middle, and followed to the interface along any field there.", "check_against_measurements": {"summary": "The valence offsets were compared with published measurements on 103 pairs, whatever face was measured, and the conduction offsets on 40, many of them derived from measured gaps. They were 0.91 and 0.93 eV off (root mean square). Half of the valence offsets were within 0.38 eV, but 19 missed by over 1 eV, and the worst by 3.9 eV. Sorted afterwards, those with a face that is said to be made neutral by a partly filled plane, or with a warning of a field, did no better than predicting no change, and those with a gap of over 6 eV were about 1.2 eV off. The work and the dipole are unchecked. About a fifth of the library was added after this comparison: most of its magnets, ordered alloys and semimetals, every crystal of over 24 atoms, and those with Pr, Nd or a noble gas.", "properties": {"valence offset": {"bar": "missed, with a mean error in a change of 0.92 eV, against a bar of 0.35 and 1.76 for predicting no change", "least_change_taken_as_resolved": "0.95 eV"}, "conduction offset": {"bar": "missed, with a mean error in a change of 0.70 eV, against a bar of 0.35 and 1.42 for predicting no change", "least_change_taken_as_resolved": "0.95 eV"}}}, "known_limit": "Our DFT code often warns that a k-mesh, which is shifted off Γ, lacks the crystal's symmetry. For 107 bulk crystals with that warning, the HSE06 gaps were within 0.1 eV of VASP's. Its effect on the slabs is untested.", "warnings": ["Nothing tests how far the two crystals would react in time, or whether this interface could be grown. Other faces, endings or oxygen contents can give very different values."], "caution": "Some of these results are doubtful; see the notes after them.", "substrate": {"formula": "InAs", "space_group": "F-43m", "lattice_lengths_A": [6.088, 6.088, 6.088], "face": "(110)", "cells_in_the_ending": 1, "outer_planes_before_relaxing": "InAs, InAs at 2.2 Å", "on_the_relaxed_bare_face": "each element's outermost atom lies at a depth of 0.0 Å for As and 0.7 Å for In", "hse06_gap_eV": 0.29, "r2scan_rvv10_gap_without_spin_orbit_coupling_eV": 0.12, "spin_orbit_coupling_included": true, "bare_ionisation_energy_eV": 5.13, "bare_electron_affinity_eV": 4.84}, "film": {"formula": "GaSb", "space_group": "F-43m", "lattice_lengths_A": [6.11, 6.11, 6.11], "face": "(110)", "cells_in_the_ending": 1, "outer_planes_before_relaxing": "GaSb, GaSb at 2.2 Å", "on_the_relaxed_bare_face": "each element's outermost atom lies at a depth of 0.0 Å for Sb and 0.8 Å for Ga", "note": "The lattice lengths are the unstrained crystal's, and the bare levels the strained film's.", "hse06_gap_eV": 0.61, "r2scan_rvv10_gap_without_spin_orbit_coupling_eV": 0.49, "spin_orbit_coupling_included": true, "bare_ionisation_energy_eV": 4.55, "bare_electron_affinity_eV": 3.93}, "fit": "1 cell of GaSb(110) on 1 of InAs(110), with [1-10] along [1-10], in 26.2 Å² and 44 atoms; the film is strained by −0.4% and −0.4% in the plane and +0.3% along its normal", "values": {"valence_offset_eV": 0.58, "conduction_offset_eV": 0.9, "work_of_separation_J_per_m2": 1.39, "shortest_distance_across_A": 2.45, "interface_dipole_eV": -0.0, "alignment": "a broken gap (type III), with the lower conduction edge in InAs and the higher valence edge in GaSb"}, "standard_errors": {"valence_offset_eV": 0.2, "conduction_offset_eV": 0.2, "interface_dipole_eV": 0.2}, "definitions": {"valence_offset_eV": "The film's valence edge less the substrate's.", "conduction_offset_eV": "The film's conduction edge less the substrate's.", "work_of_separation_J_per_m2": "The energy to part the interface into two relaxed slabs, with the film still strained.", "shortest_distance_across_A": "The shortest distance between an atom of the substrate and one of the film.", "interface_dipole_eV": "How far joining raises the film's levels against the substrate's, from where a common vacuum level puts them.", "standard_errors": "Rough allowances for tied endings, a field in a slab, charge in r²SCAN's bands or a semimetal's gap on the k-mesh. They aren't statistical, and leave out the method's own error."}, "search": ["the learned potential PET-MAD, with D3's dispersion, relaxed 32 placings, and has a work of separation of 1.40 J/m² for this one", "InAs ends, before relaxing and in one cell of its face, in InAs, InAs at 2.2 Å", "GaSb ends, before relaxing and in one cell of its face, in GaSb, GaSb at 2.2 Å"], "other_endings": [], "bonding": "shortest distance across 2.45 Å (Ga–As, the film's atom first); contacts within 1.17 times their covalent radii and 0.7 Å of both atoms' shortest: Ga–As 3.8 per nm² at 2.45 Å, Sb–In 3.8 per nm² at 2.81 Å", "structure": {"cell_A": [[4.305, 0.0, 0.0], [0.0, 6.088, 0.0], [0.0, 0.0, 60.48]], "symbols": "In As In As In As In As In As In As In As In As In As In As In As Ga Sb Ga Sb Ga Sb Ga Sb Ga Sb Ga Sb Ga Sb Ga Sb Ga Sb Ga Sb Ga Sb", "substrate_atoms": 22, "positions_from_the_learned_potential_A": [[0.0, 0.43, 8.07], [2.16, 1.72, 7.34], [2.16, 3.03, 9.65], [0.01, 4.55, 9.77], [0.0, 0.02, 11.92], [2.16, 1.55, 11.86], [2.15, 3.04, 14.04], [0.0, 4.57, 14.04], [4.3, 6.09, 16.19], [2.15, 1.52, 16.19], [2.15, 3.04, 18.34], [4.3, 4.57, 18.34], [0.0, 0.0, 20.5], [2.15, 1.52, 20.5], [2.15, 3.04, 22.65], [0.0, 4.57, 22.65], [4.3, 0.02, 24.77], [2.15, 1.53, 24.81], [2.15, 3.06, 26.95], [4.3, 4.57, 26.92], [4.3, 0.0, 29.05], [2.15, 1.52, 29.11], [2.14, 3.26, 52.36], [4.3, 4.54, 53.14], [4.3, 5.82, 50.8], [2.15, 1.27, 50.67], [2.15, 2.82, 48.52], [4.3, 4.36, 48.56], [4.3, 5.85, 46.37], [2.15, 1.29, 46.37], [2.15, 2.81, 44.21], [4.3, 4.33, 44.21], [4.3, 5.85, 42.04], [2.15, 1.29, 42.04], [2.15, 2.81, 39.87], [4.3, 4.33, 39.87], [4.3, 5.85, 37.71], [2.15, 1.29, 37.71], [2.15, 2.8, 35.53], [4.3, 4.33, 35.56], [4.3, 5.85, 33.4], [2.15, 1.29, 33.36], [2.15, 2.82, 31.18], [4.3, 4.34, 31.26]], "relaxed_positions_A": [[0.0, 0.43, 8.07], [2.16, 1.72, 7.34], [2.16, 3.03, 9.65], [0.01, 4.55, 9.77], [0.0, 0.02, 11.92], [2.16, 1.55, 11.86], [2.15, 3.04, 14.04], [0.0, 4.57, 14.04], [4.3, 6.09, 16.19], [2.15, 1.52, 16.19], [2.15, 3.04, 18.34], [4.3, 4.57, 18.34], [0.0, 0.0, 20.5], [2.15, 1.52, 20.5], [2.15, 3.04, 22.65], [0.0, 4.57, 22.65], [4.3, 0.01, 24.78], [2.15, 1.53, 24.81], [2.15, 3.05, 26.96], [4.3, 4.57, 26.92], [4.3, -0.01, 29.07], [2.15, 1.52, 29.11], [2.15, 3.27, 52.37], [4.3, 4.55, 53.15], [4.3, 5.82, 50.81], [2.15, 1.28, 50.67], [2.15, 2.83, 48.53], [4.3, 4.36, 48.57], [4.3, 5.86, 46.38], [2.15, 1.3, 46.38], [2.15, 2.81, 44.21], [4.3, 4.34, 44.21], [4.3, 5.86, 42.05], [2.15, 1.3, 42.05], [2.15, 2.81, 39.88], [4.3, 4.34, 39.88], [4.3, 5.86, 37.72], [2.15, 1.3, 37.72], [2.15, 2.81, 35.54], [4.3, 4.33, 35.57], [4.3, 5.86, 33.42], [2.15, 1.29, 33.37], [2.15, 2.82, 31.19], [4.3, 4.34, 31.27]], "largest_force_eV_per_A": 0.016}, "notes_on_the_results": {"warnings": ["r²SCAN all but closes InAs's gap, so its edges are less sure.", "In r²SCAN's narrower gaps the two crystals' bands overlap, so charge that passes between them may make the offsets too small."]}, "run_times": ["structure search with the learned potential PET-MAD and D3 (44 atoms): 72 s on 16 vCPUs (Intel Xeon).", "r²SCAN+rVV10 potentials and edges of a bulk crystal in our DFT code, 2 runs (2 atoms): 4 s each on 16 vCPUs (AMD EPYC).", "HSE06 band edges of a bulk crystal in our DFT code, 2 runs (2 atoms): 6 to 8 s each on 16 vCPUs (AMD EPYC).", "r²SCAN+rVV10 relaxation of a slab in our DFT code, 3 runs (22 to 44 atoms): 29 to 99 s each on 16 vCPUs (AMD EPYC).", "r²SCAN+rVV10 single point of a slab in our DFT code, 3 runs (22 to 44 atoms): 23 to 68 s each on 16 vCPUs (AMD EPYC)."]}